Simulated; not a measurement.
{"series": "The slip by 1/6[1 1 -2] on (1 1 1), in the glide set in diamond-cubic C, by free carriers", "what_changes": "the free carriers", "about": "These values are gathered from the members' own records, and the series may have further members that aren't given here. A pair of members is compared in the methods that have both. The methods disagree on it if two put it in opposite orders, each by more than any stated margin, and it's otherwise too close to tell if one is within that margin. Signs are counted likewise. A percentage is null where the mean size is within the margin. Agreement between methods doesn't show that they're right.", "quantities": [{"quantity": "the highest energy on the straight path, in mJ/m²", "methods_and_checks": [{"for": ["10×10²⁰ free electrons per cm³", "2×10²⁰ free electrons per cm³", "2×10²⁰ free holes per cm³", "10×10²⁰ free holes per cm³"], "about": "r²SCAN relaxed a member in the DFT code, with plane waves and PAW, and any other functional is a single point on that structure, scaled to its own volume but for HSE06 and TASK. The carriers have a uniform background of opposite charge in place of dopants, in the neutral crystal's lattice. The smearing weakens their binding, and a deep level can draw only on the carriers of this short cell. The energy of slip hasn't been checked against measurements. The effect of strain or of carriers hasn't been checked against measurements."}, {"for": ["none"], "about": "r²SCAN relaxed a member in the DFT code, with plane waves and PAW, and any other functional is a single point on that structure, scaled to its own volume but for HSE06 and TASK. The energy of slip hasn't been checked against measurements."}], "members": [{"member": "10×10²⁰ free electrons per cm³", "r2SCAN": 5181.0, "HSE06": 5451.0, "PBEsol": 4998.0, "LDA": 5126.0}, {"member": "2×10²⁰ free electrons per cm³", "r2SCAN": 5674.0, "HSE06": 6066.0, "PBEsol": 5433.0, "LDA": 5597.0}, {"member": "none", "r2SCAN": 5859.0, "HSE06": 6284.0, "PBEsol": 5606.0, "LDA": 5782.0}, {"member": "2×10²⁰ free holes per cm³", "r2SCAN": 5696.0, "HSE06": 6085.0, "PBEsol": 5449.0, "LDA": 5621.0}, {"member": "10×10²⁰ free holes per cm³", "r2SCAN": 5298.0, "HSE06": 5579.0, "PBEsol": 5084.0, "LDA": 5252.0}], "agreement": {"margin": 5.0, "all methods": {"on_each_member's_sign": {"agree": 5, "disagree": 0}, "on_each_pair's_order": {"agree": 10, "disagree": 0}}, "HSE06 against r2SCAN": {"on_each_member's_sign": {"agree": 5, "disagree": 0}, "on_each_pair's_order": {"agree": 10, "disagree": 0}, "mean_difference": 351.0, "mean_absolute_difference_as_percent_of_the_mean_size": 6.3, "mean_absolute_difference_in_changes_between_members_as_percent_of_their_mean_size": 24.0}, "PBEsol against r2SCAN": {"on_each_member's_sign": {"agree": 5, "disagree": 0}, "on_each_pair's_order": {"agree": 10, "disagree": 0}, "mean_difference": -228.0, "mean_absolute_difference_as_percent_of_the_mean_size": 4.1, "mean_absolute_difference_in_changes_between_members_as_percent_of_their_mean_size": 9.9}, "LDA against r2SCAN": {"on_each_member's_sign": {"agree": 5, "disagree": 0}, "on_each_pair's_order": {"agree": 10, "disagree": 0}, "mean_difference": -66.0, "mean_absolute_difference_as_percent_of_the_mean_size": 1.2, "mean_absolute_difference_in_changes_between_members_as_percent_of_their_mean_size": 4.8}}}]}